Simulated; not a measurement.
{"material": "4H SiC(0001)A on Pnma CaH₂(001)", "family": "junctions of semiconductors and insulators", "design": {"substrate": "CaH2", "film": "SiC 4H", "fit": 1}, "method": "One abrupt interface between two stoichiometric slabs in vacuum, at 0 K, with the film strained to the substrate. Indices are on the axes of each space group's standard setting. Each crystal was relaxed beforehand in r²SCAN+rVV10 in VASP. The learned potential PET-MAD ranked its faces and endings, and with D3 chose the arrangement, and but for magnetic metals and some other magnets set the film's thinning and inner displacements and each slab's far face, which DFT holds as they are. r²SCAN+rVV10 in our DFT code (PAW, 480 eV, dipole correction) relaxed up to 6 Å on each side of the interface, and the same atoms of each slab alone, for up to three pairs of endings. The values are those of the pair whose joined cell has the lowest energy in that DFT, once their unlike far faces are allowed for. The joined cells have the same atoms, and what one far face costs more than another is taken from single points of the same method, on slabs as wide as one repeat of the ending, which have those far faces, as the potential relaxed them, under the same top. Band edges are those of the unstrained bulk crystals in HSE06, plus any spin–orbit shift, lined up by the atoms' potentials in each slab's middle, and followed to the interface along any field there.", "check_against_measurements": {"summary": "The valence offsets were compared with published measurements on 103 pairs, whatever face was measured, and the conduction offsets on 40, many of them derived from measured gaps. They were 0.91 and 0.93 eV off (root mean square). Half of the valence offsets were within 0.38 eV, but 19 missed by over 1 eV, and the worst by 3.9 eV. Sorted afterwards, those with a face that is said to be made neutral by a partly filled plane, or with a warning of a field, did no better than predicting no change, and those with a gap of over 6 eV were about 1.2 eV off. The work and the dipole are unchecked. About a fifth of the library was added after this comparison: most of its magnets, ordered alloys and semimetals, every crystal of over 24 atoms, and those with Pr, Nd or a noble gas.", "properties": {"valence offset": {"bar": "missed, with a mean error in a change of 0.92 eV, against a bar of 0.35 and 1.76 for predicting no change", "least_change_taken_as_resolved": "0.95 eV"}, "conduction offset": {"bar": "missed, with a mean error in a change of 0.70 eV, against a bar of 0.35 and 1.42 for predicting no change", "least_change_taken_as_resolved": "0.95 eV"}}}, "warnings": ["Nothing tests how far the two crystals would react in time, or whether this interface could be grown. Other faces, endings or oxygen contents can give very different values."], "caution": "Some of these results are doubtful; see the notes after them.", "substrate": {"formula": "CaH2", "space_group": "Pnma", "lattice_lengths_A": [5.885, 3.543, 6.763], "face": "(001)", "cells_in_the_ending": 1, "outer_planes_before_relaxing": "H, CaH at 0.6 Å, CaH at 1.8 Å, H at 2.4 Å", "on_the_relaxed_bare_face": "each element's outermost atom lies at a depth of 0.0 Å for H and 0.5 Å for Ca", "hse06_gap_eV": 4.06, "r2scan_rvv10_gap_without_spin_orbit_coupling_eV": 3.54, "spin_orbit_coupling_included": false, "bare_ionisation_energy_eV": 5.18, "bare_electron_affinity_eV": 1.12}, "film": {"formula": "SiC", "space_group": "P6_3mc (4H)", "lattice_lengths_A": [3.074, 3.074, 10.063], "face": "(0001)A", "cells_in_the_ending": 4, "outer_planes_before_relaxing": "C, Si₄ at 1.9 Å, C₄ at 2.5 Å", "on_the_relaxed_bare_face": "each element's outermost atom lies at a depth of 0.0 Å for C and 1.1 Å for Si", "note": "The lattice lengths are the unstrained crystal's, and the bare levels the strained film's.", "hse06_gap_eV": 3.14, "r2scan_rvv10_gap_without_spin_orbit_coupling_eV": 2.57, "spin_orbit_coupling_included": false, "bare_ionisation_energy_eV": null, "bare_electron_affinity_eV": null}, "fit": "8 cells of SiC(0001)A on 3 of CaH₂(001), with [11-20] along [100], in 62.5 Å² and 268 atoms; the film is strained by −0.2% and −4.3% in the plane and +0.5% along its normal", "values": {"valence_offset_eV": 0.95, "conduction_offset_eV": 0.03, "work_of_separation_J_per_m2": 1.88, "shortest_distance_across_A": 1.11, "interface_dipole_eV": null, "alignment": "between types I and II, as the two conduction edges are nearly level"}, "standard_errors": {"valence_offset_eV": 0.09, "conduction_offset_eV": 0.09, "interface_dipole_eV": null}, "definitions": {"valence_offset_eV": "The film's valence edge less the substrate's.", "conduction_offset_eV": "The film's conduction edge less the substrate's.", "work_of_separation_J_per_m2": "The energy to part the interface into two relaxed slabs, with the film still strained.", "shortest_distance_across_A": "The shortest distance between an atom of the substrate and one of the film.", "interface_dipole_eV": "How far joining raises the film's levels against the substrate's, from where a common vacuum level puts them.", "standard_errors": "Rough allowances for tied endings, a field in a slab, charge in r²SCAN's bands or a semimetal's gap on the k-mesh. They aren't statistical, and leave out the method's own error."}, "search": ["the learned potential PET-MAD, with D3's dispersion, relaxed 30 placings of 3 pairs of endings, and has a work of separation of 2.16 J/m² for this one", "CaH₂ ends, before relaxing and in one cell of its face, in H, CaH at 0.6 Å, CaH at 1.8 Å, H at 2.4 Å", "SiC(0001)A is made neutral by a partly filled outer plane, and ends, before relaxing and in 4 cells of its face, in C, Si₄ at 1.9 Å, C₄ at 2.5 Å"], "other_endings": null, "bonding": "shortest distance across 1.11 Å (C–H, the film's atom first); contacts within 1.17 times their covalent radii and 0.7 Å of both atoms' shortest: C–H 4.8 per nm² at 1.11–1.12 Å, Si–H 1.6 per nm² at 1.53 Å, Si–Ca 4.8 per nm² at 2.80–3.13 Å", "structure": {"cell_A": [[0.0, 5.885, 0.0], [-10.628, 0.0, 0.0], [0.0, 0.0, 57.6]], "symbols": "H Ca H H Ca H H Ca H H Ca H H Ca H H Ca H H Ca H H Ca H H Ca H H Ca H H Ca H H Ca H H Ca H H Ca H H Ca H H Ca H H Ca H H Ca H H Ca H H Ca H H Ca H H Ca H H Ca H H Ca H H Ca H H Ca H H Ca H H Ca H H Ca H H Ca H H Ca H H Ca H H Ca H H Ca H H Ca H H Ca H C C C Si Si Si Si C C C C Si Si Si Si C C C C Si Si Si Si C C C C Si Si Si Si C C C C Si Si Si Si C C C C Si Si Si Si C C C C Si Si Si Si C C C C Si Si Si Si C C C C Si Si Si Si C C C C Si Si Si Si C C C C Si Si Si Si C C C C Si Si Si Si C C C C Si Si Si Si C C C C Si Si Si Si C C C C Si Si Si Si C C C C Si Si Si Si C C C C Si Si Si Si C C C C Si Si Si Si C C C C Si Si Si Si C C C C Si Si Si Si C", "substrate_atoms": 108, "positions_from_the_learned_potential_A": [[-4.43, 3.16, 6.52], [-6.2, 4.4, 7.0], [-6.2, 0.76, 6.97], [-4.43, 5.1, 8.13], [-4.43, 1.44, 8.24], [-6.2, 3.07, 8.84], [-6.2, 0.14, 9.75], [-4.43, 4.36, 10.21], [-4.43, 2.08, 10.45], [-6.2, 3.79, 11.4], [-6.2, 1.53, 11.68], [-4.43, 5.73, 12.11], [-4.43, 2.78, 13.11], [-6.2, 4.47, 13.54], [-6.2, 0.85, 13.81], [-4.43, 5.04, 14.79], [-4.43, 1.41, 15.06], [-6.2, 3.1, 15.49], [-6.2, 0.16, 16.49], [-4.43, 4.35, 16.92], [-4.43, 2.1, 17.19], [-6.2, 3.79, 18.17], [-6.2, 1.53, 18.44], [-4.43, 5.73, 18.87], [-4.43, 2.78, 19.87], [-6.2, 4.47, 20.3], [-6.22, 0.84, 20.57], [-4.44, 5.04, 21.49], [-4.43, 1.39, 21.75], [-6.05, 3.04, 22.23], [-6.09, 0.24, 23.23], [-4.39, 4.3, 23.54], [-4.3, 2.09, 23.92], [-6.09, 3.92, 24.83], [-6.18, 1.74, 25.01], [-3.37, 3.77, 25.73], [-0.89, 3.16, 6.52], [-2.66, 4.4, 7.0], [-2.66, 0.76, 6.97], [-0.89, 5.1, 8.13], [-0.89, 1.44, 8.24], [-2.66, 3.07, 8.84], [-2.66, 0.14, 9.75], [-0.89, 4.36, 10.21], [-0.89, 2.08, 10.45], [-2.66, 3.79, 11.4], [-2.66, 1.53, 11.68], [-0.89, 5.73, 12.11], [-0.89, 2.78, 13.11], [-2.66, 4.47, 13.54], [-2.66, 0.85, 13.81], [-0.89, 5.04, 14.79], [-0.89, 1.41, 15.06], [-2.66, 3.1, 15.49], [-2.66, 0.16, 16.49], [-0.89, 4.35, 16.92], [-0.89, 2.1, 17.19], [-2.66, 3.79, 18.17], [-2.66, 1.53, 18.44], [-0.89, 5.73, 18.87], [-0.89, 2.78, 19.87], [-2.66, 4.47, 20.3], [-2.66, 0.85, 20.56], [-0.88, 5.04, 21.49], [-0.88, 1.38, 21.76], [-2.65, 3.14, 22.26], [-2.69, 0.04, 23.05], [-0.9, 4.28, 23.55], [-1.02, 1.98, 23.99], [-1.64, 3.71, 25.67], [-2.75, 1.09, 25.09], [-0.01, 0.02, 26.34], [-7.97, 3.16, 6.52], [-9.74, 4.4, 7.0], [-9.75, 0.76, 6.97], [-7.97, 5.1, 8.13], [-7.97, 1.44, 8.24], [-9.75, 3.07, 8.84], [-9.74, 0.14, 9.75], [-7.97, 4.36, 10.21], [-7.97, 2.08, 10.45], [-9.74, 3.79, 11.4], [-9.74, 1.53, 11.68], [-7.97, 5.73, 12.11], [-7.97, 2.78, 13.11], [-9.74, 4.47, 13.54], [-9.74, 0.85, 13.81], [-7.97, 5.04, 14.79], [-7.97, 1.41, 15.06], [-9.74, 3.1, 15.49], [-9.74, 0.16, 16.49], [-7.97, 4.35, 16.92], [-7.97, 2.1, 17.19], [-9.74, 3.79, 18.17], [-9.74, 1.53, 18.44], [-7.97, 5.73, 18.87], [-7.97, 2.78, 19.87], [-9.74, 4.47, 20.3], [-9.73, 0.84, 20.56], [-7.97, 5.03, 21.62], [-7.98, 1.48, 21.78], [-9.9, 3.02, 22.19], [-9.8, 0.22, 23.19], [-7.99, 4.58, 23.91], [-7.96, 2.29, 23.88], [-9.82, 3.83, 24.75], [-9.7, 1.64, 25.06], [-6.83, 5.76, 25.94], [-5.9, 4.44, 51.08], [-8.55, 2.99, 51.06], [-5.91, 1.54, 51.08], [-9.52, 1.57, 50.56], [-6.64, 0.05, 50.52], [-9.52, 4.41, 50.56], [-6.82, 2.99, 50.65], [-9.48, 1.5, 48.64], [-6.85, 0.05, 48.63], [-9.48, 4.48, 48.64], [-6.83, 2.99, 48.64], [-5.1, 2.99, 48.01], [-7.73, 4.45, 48.01], [-5.07, 0.05, 48.02], [-7.73, 1.53, 48.01], [-5.1, 2.99, 46.12], [-7.75, 4.46, 46.12], [-5.1, 0.05, 46.12], [-7.75, 1.52, 46.12], [-9.5, 1.52, 45.48], [-6.84, 0.05, 45.48], [-9.5, 4.46, 45.48], [-6.84, 2.99, 45.48], [-9.49, 1.52, 43.6], [-6.83, 0.05, 43.6], [-9.49, 4.46, 43.6], [-6.83, 2.99, 43.6], [-8.58, 0.05, 42.95], [-5.93, 4.46, 42.95], [-8.58, 2.99, 42.95], [-5.93, 1.52, 42.95], [-8.57, 0.05, 41.06], [-5.91, 4.46, 41.06], [-8.57, 2.99, 41.06], [-5.91, 1.52, 41.06], [-9.48, 1.52, 40.42], [-6.82, 0.05, 40.42], [-9.48, 4.46, 40.42], [-6.82, 2.99, 40.42], [-9.49, 1.52, 38.54], [-6.83, 0.05, 38.54], [-9.49, 4.46, 38.54], [-6.83, 2.99, 38.54], [-5.08, 2.99, 37.89], [-7.74, 4.46, 37.89], [-5.08, 0.05, 37.89], [-7.74, 1.52, 37.89], [-5.1, 2.99, 36.0], [-7.75, 4.46, 36.0], [-5.1, 0.05, 36.0], [-7.75, 1.52, 36.0], [-9.5, 1.52, 35.36], [-6.84, 0.05, 35.36], [-9.5, 4.46, 35.36], [-6.84, 2.99, 35.36], [-9.49, 1.52, 33.48], [-6.83, 0.05, 33.48], [-9.49, 4.46, 33.48], [-6.83, 2.99, 33.48], [-8.58, 0.05, 32.83], [-5.93, 4.46, 32.83], [-8.58, 2.99, 32.83], [-5.93, 1.52, 32.83], [-8.57, 0.05, 30.95], [-5.91, 4.43, 30.93], [-8.57, 2.99, 30.91], [-5.93, 1.55, 30.95], [-9.48, 1.51, 30.3], [-6.8, 0.05, 30.37], [-9.48, 4.46, 30.29], [-6.83, 2.99, 30.21], [-9.5, 1.49, 28.41], [-6.77, 0.04, 28.56], [-9.5, 4.47, 28.4], [-6.9, 2.99, 28.14], [-5.05, 2.94, 27.72], [-7.78, 4.65, 27.7], [-5.06, 0.12, 27.79], [-7.76, 1.34, 27.74], [-7.9, 0.1, 26.17], [-0.59, 1.5, 51.08], [-3.24, 0.05, 51.06], [-0.59, 4.48, 51.08], [-4.2, 4.51, 50.56], [-1.33, 2.99, 50.52], [-4.21, 1.47, 50.56], [-1.5, 0.05, 50.65], [-4.16, 4.44, 48.64], [-1.53, 2.99, 48.63], [-4.16, 1.54, 48.64], [-1.51, 0.05, 48.64], [-10.41, 0.05, 48.01], [-2.42, 1.51, 48.01], [-10.39, 2.99, 48.02], [-2.42, 4.47, 48.01], [-10.41, 0.05, 46.12], [-2.44, 1.52, 46.12], [-10.41, 2.99, 46.12], [-2.44, 4.46, 46.12], [-4.19, 4.46, 45.48], [-1.53, 2.99, 45.48], [-4.19, 1.52, 45.48], [-1.53, 0.05, 45.48], [-4.18, 4.46, 43.6], [-1.52, 2.99, 43.6], [-4.18, 1.52, 43.6], [-1.52, 0.05, 43.6], [-3.27, 2.99, 42.95], [-0.61, 1.52, 42.95], [-3.27, 0.05, 42.95], [-0.61, 4.46, 42.95], [-3.26, 2.99, 41.06], [-0.6, 1.52, 41.06], [-3.26, 0.05, 41.06], [-0.6, 4.46, 41.06], [-4.16, 4.46, 40.42], [-1.51, 2.99, 40.42], [-4.16, 1.52, 40.42], [-1.51, 0.05, 40.42], [-4.17, 4.46, 38.54], [-1.52, 2.99, 38.54], [-4.17, 1.52, 38.54], [-1.52, 0.05, 38.54], [-10.4, 0.05, 37.89], [-2.42, 1.52, 37.89], [-10.4, 2.99, 37.89], [-2.42, 4.46, 37.89], [-10.41, 0.05, 36.0], [-2.44, 1.52, 36.0], [-10.41, 2.99, 36.0], [-2.44, 4.46, 36.0], [-4.19, 4.46, 35.36], [-1.53, 2.99, 35.36], [-4.19, 1.52, 35.36], [-1.53, 0.05, 35.36], [-4.18, 4.46, 33.48], [-1.52, 2.99, 33.48], [-4.18, 1.52, 33.48], [-1.52, 0.05, 33.48], [-3.27, 2.99, 32.83], [-0.61, 1.52, 32.83], [-3.27, 0.05, 32.83], [-0.61, 4.46, 32.83], [-3.25, 3.01, 30.96], [-0.6, 1.52, 30.94], [-3.27, 0.04, 30.96], [-0.59, 4.47, 30.96], [-4.16, 4.46, 30.27], [-1.5, 3.01, 30.31], [-4.16, 1.53, 30.37], [-1.52, 0.05, 30.33], [-4.18, 4.46, 28.36], [-1.51, 3.04, 28.44], [-4.18, 1.55, 28.55], [-1.56, 0.04, 28.47], [-10.46, 0.04, 27.84], [-2.45, 1.56, 27.9], [-10.4, 2.98, 27.75], [-2.44, 4.49, 27.7], [-2.48, 4.43, 25.79]], "relaxed_positions_A": [[-4.43, 3.16, 6.52], [-6.2, 4.4, 7.0], [-6.2, 0.76, 6.97], [-4.43, 5.1, 8.13], [-4.43, 1.44, 8.24], [-6.2, 3.07, 8.84], [-6.2, 0.14, 9.75], [-4.43, 4.36, 10.21], [-4.43, 2.08, 10.45], [-6.2, 3.79, 11.4], [-6.2, 1.53, 11.68], [-4.43, 5.73, 12.11], [-4.43, 2.78, 13.11], [-6.2, 4.47, 13.54], [-6.2, 0.85, 13.81], [-4.43, 5.04, 14.79], [-4.43, 1.41, 15.06], [-6.2, 3.1, 15.49], [-6.2, 0.16, 16.49], [-4.43, 4.35, 16.92], [-4.43, 2.1, 17.19], [-6.2, 3.79, 18.17], [-6.2, 1.53, 18.44], [-4.43, 5.73, 18.87], [-4.43, 2.78, 19.87], [-6.2, 4.47, 20.3], [-6.22, 0.85, 20.58], [-4.45, 5.03, 21.51], [-4.42, 1.38, 21.78], [-6.06, 3.04, 22.28], [-6.07, 0.22, 23.27], [-4.4, 4.31, 23.6], [-4.3, 2.1, 24.01], [-6.07, 3.87, 24.93], [-6.21, 1.71, 25.04], [-3.49, 3.82, 25.81], [-0.89, 3.16, 6.52], [-2.66, 4.4, 7.0], [-2.66, 0.76, 6.97], [-0.89, 5.1, 8.13], [-0.89, 1.44, 8.24], [-2.66, 3.07, 8.84], [-2.66, 0.14, 9.75], [-0.89, 4.36, 10.21], [-0.89, 2.08, 10.45], [-2.66, 3.79, 11.4], [-2.66, 1.53, 11.68], [-0.89, 5.73, 12.11], [-0.89, 2.78, 13.11], [-2.66, 4.47, 13.54], [-2.66, 0.85, 13.81], [-0.89, 5.04, 14.79], [-0.89, 1.41, 15.06], [-2.66, 3.1, 15.49], [-2.66, 0.16, 16.49], [-0.89, 4.35, 16.92], [-0.89, 2.1, 17.19], [-2.66, 3.79, 18.17], [-2.66, 1.53, 18.44], [-0.89, 5.73, 18.87], [-0.89, 2.78, 19.87], [-2.66, 4.47, 20.3], [-2.66, 0.84, 20.55], [-0.88, 5.02, 21.51], [-0.89, 1.36, 21.77], [-2.67, 3.11, 22.26], [-2.71, 0.02, 23.05], [-0.9, 4.25, 23.6], [-1.04, 1.96, 23.98], [-1.77, 3.52, 25.71], [-2.74, 1.0, 25.11], [0.01, 0.02, 26.4], [-7.97, 3.16, 6.52], [-9.74, 4.4, 7.0], [-9.75, 0.76, 6.97], [-7.97, 5.1, 8.13], [-7.97, 1.44, 8.24], [-9.75, 3.07, 8.84], [-9.74, 0.14, 9.75], [-7.97, 4.36, 10.21], [-7.97, 2.08, 10.45], [-9.74, 3.79, 11.4], [-9.74, 1.53, 11.68], [-7.97, 5.73, 12.11], [-7.97, 2.78, 13.11], [-9.74, 4.47, 13.54], [-9.74, 0.85, 13.81], [-7.97, 5.04, 14.79], [-7.97, 1.41, 15.06], [-9.74, 3.1, 15.49], [-9.74, 0.16, 16.49], [-7.97, 4.35, 16.92], [-7.97, 2.1, 17.19], [-9.74, 3.79, 18.17], [-9.74, 1.53, 18.44], [-7.97, 5.73, 18.87], [-7.97, 2.78, 19.87], [-9.74, 4.47, 20.3], [-9.73, 0.82, 20.55], [-7.96, 5.02, 21.64], [-8.0, 1.47, 21.8], [-9.89, 3.0, 22.14], [-9.82, 0.21, 23.2], [-7.97, 4.58, 23.93], [-7.97, 2.27, 23.9], [-9.79, 3.79, 24.65], [-9.72, 1.64, 25.1], [-6.81, 5.77, 26.0], [-5.85, 4.48, 51.14], [-8.5, 3.03, 51.12], [-5.85, 1.58, 51.15], [-9.46, 1.61, 50.62], [-6.59, 0.09, 50.58], [-9.47, 4.45, 50.62], [-6.76, 3.03, 50.71], [-9.42, 1.54, 48.7], [-6.79, 0.09, 48.69], [-9.42, 4.52, 48.7], [-6.77, 3.03, 48.7], [-5.04, 3.03, 48.07], [-7.68, 4.49, 48.07], [-5.02, 0.09, 48.08], [-7.68, 1.57, 48.07], [-5.04, 3.03, 46.18], [-7.7, 4.51, 46.18], [-5.04, 0.09, 46.18], [-7.7, 1.56, 46.18], [-9.45, 1.56, 45.54], [-6.79, 0.09, 45.54], [-9.45, 4.51, 45.54], [-6.79, 3.03, 45.54], [-9.44, 1.56, 43.66], [-6.78, 0.09, 43.66], [-9.44, 4.5, 43.66], [-6.78, 3.03, 43.66], [-8.53, 0.09, 43.01], [-5.87, 4.5, 43.01], [-8.53, 3.03, 43.01], [-5.87, 1.56, 43.01], [-8.52, 0.09, 41.12], [-5.86, 4.5, 41.12], [-8.52, 3.03, 41.12], [-5.86, 1.56, 41.12], [-9.42, 1.56, 40.48], [-6.77, 0.09, 40.48], [-9.42, 4.5, 40.48], [-6.77, 3.03, 40.48], [-9.43, 1.56, 38.6], [-6.78, 0.09, 38.6], [-9.43, 4.51, 38.6], [-6.78, 3.03, 38.6], [-5.03, 3.03, 37.95], [-7.68, 4.51, 37.95], [-5.03, 0.09, 37.95], [-7.68, 1.56, 37.95], [-5.04, 3.03, 36.06], [-7.7, 4.51, 36.06], [-5.04, 0.09, 36.06], [-7.7, 1.56, 36.06], [-9.45, 1.56, 35.42], [-6.79, 0.09, 35.42], [-9.45, 4.51, 35.42], [-6.79, 3.03, 35.42], [-9.44, 1.56, 33.54], [-6.78, 0.09, 33.54], [-9.44, 4.5, 33.54], [-6.78, 3.03, 33.54], [-8.53, 0.09, 32.89], [-5.87, 4.5, 32.89], [-8.53, 3.03, 32.89], [-5.87, 1.56, 32.89], [-8.51, 0.08, 31.01], [-5.85, 4.49, 30.99], [-8.52, 3.02, 30.97], [-5.86, 1.57, 31.0], [-9.43, 1.54, 30.34], [-6.76, 0.09, 30.38], [-9.43, 4.51, 30.34], [-6.78, 3.03, 30.4], [-9.46, 1.52, 28.47], [-6.73, 0.08, 28.57], [-9.45, 4.5, 28.46], [-6.88, 3.03, 27.95], [-5.07, 3.07, 28.1], [-7.78, 4.7, 27.69], [-5.03, 0.18, 27.68], [-7.76, 1.36, 27.74], [-7.89, 0.11, 26.17], [-0.53, 1.54, 51.14], [-3.18, 0.09, 51.12], [-0.54, 4.52, 51.15], [-4.15, 4.55, 50.62], [-1.27, 3.03, 50.58], [-4.15, 1.51, 50.62], [-1.45, 0.09, 50.71], [-4.11, 4.49, 48.7], [-1.48, 3.03, 48.69], [-4.11, 1.58, 48.7], [-1.46, 0.09, 48.7], [-10.35, 0.09, 48.07], [-2.36, 1.55, 48.07], [-10.33, 3.03, 48.08], [-2.36, 4.52, 48.07], [-10.35, 0.09, 46.18], [-2.38, 1.56, 46.18], [-10.35, 3.03, 46.18], [-2.38, 4.51, 46.18], [-4.13, 4.51, 45.54], [-1.47, 3.03, 45.54], [-4.13, 1.56, 45.54], [-1.47, 0.09, 45.54], [-4.12, 4.5, 43.66], [-1.47, 3.03, 43.66], [-4.12, 1.56, 43.66], [-1.47, 0.09, 43.66], [-3.22, 3.03, 43.01], [-0.56, 1.56, 43.01], [-3.22, 0.09, 43.01], [-0.56, 4.5, 43.01], [-3.2, 3.03, 41.12], [-0.54, 1.56, 41.12], [-3.2, 0.09, 41.12], [-0.54, 4.5, 41.12], [-4.11, 4.5, 40.48], [-1.45, 3.03, 40.48], [-4.11, 1.56, 40.48], [-1.45, 0.09, 40.48], [-4.12, 4.51, 38.6], [-1.46, 3.03, 38.6], [-4.12, 1.56, 38.6], [-1.46, 0.09, 38.6], [-10.34, 0.09, 37.95], [-2.37, 1.56, 37.95], [-10.34, 3.03, 37.95], [-2.37, 4.51, 37.95], [-10.35, 0.09, 36.06], [-2.38, 1.56, 36.06], [-10.35, 3.03, 36.06], [-2.38, 4.51, 36.06], [-4.13, 4.51, 35.42], [-1.47, 3.03, 35.42], [-4.13, 1.56, 35.42], [-1.47, 0.09, 35.42], [-4.12, 4.5, 33.54], [-1.47, 3.03, 33.54], [-4.12, 1.56, 33.54], [-1.47, 0.09, 33.54], [-3.22, 3.03, 32.89], [-0.56, 1.56, 32.89], [-3.22, 0.09, 32.89], [-0.56, 4.5, 32.89], [-3.2, 3.06, 31.01], [-0.55, 1.56, 31.0], [-3.21, 0.1, 31.01], [-0.53, 4.5, 31.02], [-4.1, 4.52, 30.35], [-1.44, 3.05, 30.34], [-4.09, 1.58, 30.38], [-1.46, 0.08, 30.37], [-4.14, 4.56, 28.42], [-1.46, 3.07, 28.5], [-4.14, 1.61, 28.51], [-1.52, 0.07, 28.52], [-10.43, 0.06, 27.91], [-2.34, 1.59, 27.82], [-10.35, 3.01, 27.73], [-2.38, 4.49, 27.76], [-2.51, 4.35, 25.84]], "largest_force_eV_per_A": 0.027}, "notes_on_the_results": {"warnings": ["The slab of SiC carries a field, by which its levels are put 0.62 eV lower at the interface than in its middle. The values are less sure for that.", "Alone, the slab of SiC has states deep in its gap, as a face that isn't fully reconstructed does. Its bare levels, the dipole and the work may therefore be far from a real surface's, and so may the line-up where the crystals hardly bond.", "The joined cell has next to no gap in r²SCAN, so the offsets depend on how the states there are filled.", "The joined cell has rearranged, moving an atom of H in CaH₂ by 2.1 Å and an atom of C in SiC by 1.5 Å, and another search could end elsewhere.", "The crystals have begun to react or mix, and the values include that. These atoms have lost at least half of their shortest bonds to their own crystal, and are bonded to the other: 1 H of CaH₂ (from Ca to Si).", "Alone, the slab of SiC has rearranged, moving an atom of C by 1.8 Å. Its bare levels are that slab's, and the work is measured against it.", "The comparison with measurements ranked the pairs of endings by their works of separation less the learned potential's costs of cutting their faces, and wasn't repeated with this ranking.", "The comparison with measurements had no search of the whole zone, and took every spin–orbit shift from r²SCAN, so it doesn't test how the edges of CaH₂ are found here."], "why_null": "Values of bare_ionisation_energy_eV, bare_electron_affinity_eV, interface_dipole_eV and other_endings that aren't known to be sound are left out."}, "run_times": ["structure search with the learned potential PET-MAD and D3 (268 atoms): 912 s on 16 vCPUs (AMD EPYC).", "r²SCAN+rVV10 potentials and edges of a bulk crystal in our DFT code, 2 runs (8 to 12 atoms): 4 to 9 s each on 16 vCPUs (AMD EPYC).", "HSE06 band edges of a bulk crystal in our DFT code, 2 runs (8 to 12 atoms): 5 to 6 s each on 16 vCPUs (AMD EPYC).", "r²SCAN+rVV10 relaxation of a slab in our DFT code, 7 runs (108 to 268 atoms): 75 to 1,206 s each on 16 vCPUs (AMD EPYC).", "r²SCAN+rVV10 single point of a slab in our DFT code, 7 runs (108 to 268 atoms): 48 to 215 s each on 16 vCPUs (AMD EPYC, Intel Xeon).", "r²SCAN+rVV10 single points of two or three slabs that differ in their far faces, for the ranking, in our DFT code, 2 runs (80 to 112 atoms): 126 to 167 s each on 16 vCPUs (Intel Xeon).", "HSE06 band edges of CaH₂, at listed points and over the zone, in our DFT code (12 atoms): 12 s on 16 vCPUs (AMD EPYC).", "HSE06 band edges of SiC, at listed points and over the zone, in our DFT code (8 atoms): 7 s on 16 vCPUs (AMD EPYC)."]}